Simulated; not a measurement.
{"material": "Fm-3m Co₂MnSi(110) on Pnma Sb₂Se₃(100)", "family": "metals on semiconductors and insulators", "design": {"substrate": "Sb2Se3", "film": "Co2MnSi", "fit": 1}, "method": "One abrupt interface between two stoichiometric slabs in vacuum, at 0 K, with the film strained to the substrate. Each crystal was relaxed beforehand in r²SCAN+rVV10 in VASP. The learned potential PET-MAD ranked its faces and endings, and with D3 chose the arrangement, and but for a ferromagnet set the film's thinning and inner displacements and each slab's far face, which DFT holds as they are. r²SCAN+rVV10 in our DFT code (PAW, 480 eV, dipole correction) relaxed up to 6 Å on each side of the interface, and the same atoms of each slab alone, for up to three pairs of endings. The values are those of the pair with the highest work of separation less what its two cuts cost in the potential. Band edges are those of the unstrained bulk crystals in HSE06, plus any spin–orbit shift from r²SCAN in VASP, lined up by the atoms' potentials in each slab's middle, and followed to the interface along any field there.", "check_against_measurements": {"summary": "The barriers were compared with published measurements on 249 pairs, whatever face was measured and with a pair's two barriers related by its measured gap, and were 0.45 eV off for electrons and 0.53 for holes (root mean square), with the largest misses on wide gaps. Their differences between two substrates under one metal beat predicting none, though for electrons only narrowly without the gaps of over 5 eV, but those between two metals on one substrate didn't: they were 0.44 eV off against 0.38, though 70% of those measured at 0.2 eV or more had the right sign. The works were compared with those of 62 pairs, mostly from liquid drops on ceramics or glass and then raised by 28% (the median by which the solid metals' calculated surface energies exceed their liquids' measured surface tensions), and were 0.76 J/m² too high on average, most of all on nitrides, SiC and diamond, and their differences were worse than predicting none (1.04 against 0.54 J/m²). The dipole is unchecked. Where two metals' barriers were calculated to differ by 0.65 eV or more, the measured difference was typically a third of that, so a ranking of metals is the calculation's, and may not hold in real contacts. The 25 electron barriers that were calculated at 0.6 eV or less, with 1.5 eV or more for holes, were 0.5 eV too low on average. About a fifth of the library was added after this comparison: most of its magnets, ordered alloys and semimetals, every crystal of over 24 atoms, and those with Pr, Nd or a noble gas. Eleven electron barriers with those metals, seven of them Cr's, were then 0.77 eV off, or 0.43 without Cr on BN, which was 2.2 eV too low. Three more were stopped unfinished.", "properties": {"electron barrier": {"bar": "missed, with an error in a change of substrate of 0.63 eV, against a bar of 0.40 and 1.31 for predicting no change", "least_change_taken_as_resolved": "0.65 eV"}, "hole barrier": {"bar": "missed, with an error in a change of substrate of 0.80 eV, against a bar of 0.40 and 1.71 for predicting no change", "least_change_taken_as_resolved": "0.8 eV"}}, "failed": {"a barrier's change between two metals on one substrate": "an error of 0.44 eV, against a bar of 0.40 and 0.38 for predicting no change", "work of separation": "an error in a change of 1.04 J/m², against a bar of 0.45 and 0.54 for predicting no change"}}, "warnings": ["Nothing tests whether the two crystals would react, or whether this interface could be grown. Other faces, endings or oxygen contents can give very different values."], "caution": "Some of these results are doubtful; see the notes after them.", "substrate": {"formula": "Sb2Se3", "space_group": "Pnma", "lattice_lengths_A": [11.993, 3.991, 11.636], "face": "(100)", "cells_in_the_ending": 1, "outer_planes_before_relaxing": "Se, SbSe at 0.9 Å, SbSe at 2.0 Å, SbSe at 3.0 Å", "hse06_gap_eV": 1.34, "spin_orbit_coupling_included": true, "bare_ionisation_energy_eV": 5.47, "bare_electron_affinity_eV": 4.13}, "film": {"formula": "Co2MnSi", "space_group": "Fm-3m", "lattice_lengths_A": [5.573, 5.573, 5.573], "face": "(110)", "cells_in_the_ending": 1, "outer_planes_before_relaxing": "Co₂MnSi, Co₂MnSi at 2.0 Å", "bare_work_function_eV": 4.76}, "fit": "2 cells of Co₂MnSi(110) on 1 of Sb₂Se₃(100), with [1-10] along [010], in 46.4 Å² and 88 atoms; the film is strained by +4.4% and +1.3% in the plane and −3.1% along its normal", "values": {"electron_barrier_eV": 0.36, "hole_barrier_eV": 0.98, "work_of_separation_J_per_m2": 1.84, "shortest_distance_across_A": 2.35, "interface_dipole_eV": 0.27}, "standard_errors": {}, "definitions": {"electron_barrier_eV": "The substrate's conduction edge less the Fermi level.", "hole_barrier_eV": "The Fermi level less the substrate's valence edge.", "work_of_separation_J_per_m2": "The energy to part the interface into two relaxed slabs, with the film still strained.", "shortest_distance_across_A": "The shortest distance between an atom of the substrate and one of the film.", "interface_dipole_eV": "How far joining raises the film's levels against the substrate's, from where a common vacuum level puts them."}, "search": ["the learned potential PET-MAD, with D3's dispersion, relaxed 32 placings, and has a work of separation of 1.62 J/m² for this one", "Sb₂Se₃ ends, before relaxing and in one cell of its face, in Se, SbSe at 0.9 Å, SbSe at 2.0 Å, SbSe at 3.0 Å", "Co₂MnSi ends, before relaxing and in one cell of its face, in Co₂MnSi, Co₂MnSi at 2.0 Å", "the potential has no spin, and was given Ni in place of Co", "in the search, ferromagnetic Co₂MnSi kept its bulk's structure throughout"], "other_endings": [], "bonding": "shortest distance across 2.35 Å (Co–Se, the film's atom first); contacts within 1.17 times their covalent radii and 0.7 Å of both atoms' shortest: Co–Se 8.6 per nm² at 2.35–2.45 Å, Co–Sb 4.3 per nm² at 2.53–2.56 Å, Mn–Se 8.6 per nm² at 2.55–2.69 Å, Si–Sb 2.2 per nm² at 2.66 Å", "structure": {"cell_A": [[3.991, 0.0, 0.0], [0.0, 11.636, 0.0], [0.0, 0.0, 48.0]], "symbols": "Se Sb Se Se Sb Sb Se Se Sb Se Se Sb Se Se Sb Sb Se Se Sb Se Se Sb Se Se Sb Sb Se Se Sb Se Se Sb Se Se Sb Sb Se Se Sb Se Co Co Mn Si Co Co Mn Si Co Co Mn Si Co Co Mn Si Co Co Mn Si Co Co Mn Si Co Co Mn Si Co Co Mn Si Co Co Mn Si Co Co Mn Si Co Co Mn Si Co Co Mn Si", "substrate_atoms": 40, "positions_from_the_learned_potential_A": [[0.99, 2.22, 6.63], [2.99, 0.53, 7.5], [2.99, 5.28, 7.44], [1.0, 10.08, 8.62], [0.99, 4.04, 8.69], [2.99, 7.88, 9.6], [2.99, 1.49, 9.88], [0.99, 6.42, 10.71], [0.99, 11.21, 10.95], [2.99, 9.39, 11.77], [1.0, 3.57, 12.73], [2.99, 5.38, 13.51], [2.99, 0.63, 13.72], [1.0, 7.3, 14.61], [1.0, 2.0, 14.89], [2.99, 9.64, 15.61], [2.99, 4.33, 15.89], [1.0, 11.0, 16.78], [1.0, 6.26, 16.99], [2.99, 8.07, 17.77], [1.0, 2.25, 18.73], [2.99, 0.44, 19.51], [2.99, 5.18, 19.72], [1.0, 10.15, 20.61], [1.0, 3.82, 20.89], [2.99, 7.81, 21.61], [2.99, 1.49, 21.89], [1.0, 6.45, 22.78], [1.0, 11.2, 22.99], [2.99, 9.39, 23.77], [0.98, 3.66, 24.71], [2.97, 5.63, 25.41], [2.96, 0.48, 25.92], [0.99, 7.34, 26.62], [0.96, 2.01, 26.74], [3.11, 10.93, 29.68], [2.98, 4.36, 27.77], [2.36, 2.15, 30.09], [0.99, 5.98, 28.83], [3.01, 7.91, 30.02], [0.68, 3.59, 41.37], [0.68, 6.5, 41.37], [2.67, 5.04, 41.37], [2.67, 7.95, 41.37], [2.67, 6.5, 39.47], [2.67, 3.59, 39.47], [0.68, 7.95, 39.47], [0.68, 5.04, 39.47], [0.68, 3.59, 37.56], [0.68, 6.5, 37.56], [2.67, 5.04, 37.56], [2.67, 7.95, 37.56], [2.67, 6.5, 35.65], [2.67, 3.59, 35.65], [0.68, 7.95, 35.65], [0.68, 5.04, 35.65], [0.68, 3.59, 33.74], [0.68, 6.5, 33.74], [2.67, 5.04, 33.74], [2.67, 7.95, 33.74], [2.67, 6.5, 31.83], [2.67, 3.59, 31.83], [0.68, 7.95, 31.83], [0.68, 5.04, 31.83], [0.68, 9.41, 41.37], [0.68, 0.68, 41.37], [2.67, 10.86, 41.37], [2.67, 2.13, 41.37], [2.67, 0.68, 39.47], [2.67, 9.41, 39.47], [0.68, 2.13, 39.47], [0.68, 10.86, 39.47], [0.68, 9.41, 37.56], [0.68, 0.68, 37.56], [2.67, 10.86, 37.56], [2.67, 2.13, 37.56], [2.67, 0.68, 35.65], [2.67, 9.41, 35.65], [0.68, 2.13, 35.65], [0.68, 10.86, 35.65], [0.68, 9.41, 33.74], [0.68, 0.68, 33.74], [2.67, 10.86, 33.74], [2.67, 2.13, 33.74], [2.67, 0.68, 31.83], [2.67, 9.41, 31.83], [0.68, 2.13, 31.83], [0.68, 10.86, 31.83]], "relaxed_positions_A": [[0.99, 2.22, 6.63], [2.99, 0.53, 7.5], [2.99, 5.28, 7.44], [1.0, 10.08, 8.62], [0.99, 4.04, 8.69], [2.99, 7.88, 9.6], [2.99, 1.49, 9.88], [0.99, 6.42, 10.71], [0.99, 11.21, 10.95], [2.99, 9.39, 11.77], [1.0, 3.57, 12.73], [2.99, 5.38, 13.51], [2.99, 0.63, 13.72], [1.0, 7.3, 14.61], [1.0, 2.0, 14.89], [2.99, 9.64, 15.61], [2.99, 4.33, 15.89], [1.0, 11.0, 16.78], [1.0, 6.26, 16.99], [2.99, 8.07, 17.77], [1.0, 2.25, 18.73], [2.99, 0.44, 19.51], [2.99, 5.18, 19.72], [1.0, 10.15, 20.61], [1.0, 3.82, 20.89], [2.99, 7.81, 21.61], [2.99, 1.49, 21.89], [1.0, 6.45, 22.78], [1.0, 11.2, 22.99], [2.99, 9.39, 23.77], [0.79, 3.61, 24.77], [2.76, 5.61, 25.42], [2.79, 0.42, 25.93], [0.8, 7.29, 26.62], [0.8, 1.95, 26.79], [3.38, 10.95, 29.87], [2.78, 4.37, 27.76], [2.74, 2.25, 30.16], [0.79, 5.98, 28.88], [2.75, 7.86, 30.09], [0.78, 3.61, 41.58], [0.78, 6.52, 41.58], [2.78, 5.07, 41.58], [2.78, 7.98, 41.58], [2.78, 6.52, 39.67], [2.78, 3.61, 39.67], [0.78, 7.98, 39.67], [0.78, 5.07, 39.67], [0.78, 3.61, 37.77], [0.78, 6.52, 37.77], [2.78, 5.07, 37.77], [2.78, 7.98, 37.77], [2.78, 6.54, 35.83], [2.78, 3.6, 35.83], [0.79, 7.98, 35.84], [0.78, 5.07, 35.84], [0.78, 3.6, 33.92], [0.79, 6.53, 33.91], [2.78, 5.07, 33.93], [2.78, 7.96, 33.9], [2.78, 6.44, 32.0], [2.78, 3.7, 32.01], [0.79, 7.95, 31.85], [0.78, 5.05, 32.09], [0.78, 9.43, 41.58], [0.78, 0.71, 41.58], [2.78, 10.89, 41.58], [2.78, 2.16, 41.58], [2.78, 0.71, 39.67], [2.78, 9.43, 39.67], [0.78, 2.16, 39.67], [0.78, 10.89, 39.67], [0.78, 9.43, 37.77], [0.78, 0.71, 37.77], [2.78, 10.89, 37.77], [2.78, 2.16, 37.77], [2.78, 0.72, 35.82], [2.78, 9.42, 35.82], [0.79, 2.15, 35.84], [0.79, 10.89, 35.83], [0.79, 9.41, 33.87], [0.79, 0.74, 33.87], [2.79, 10.89, 33.91], [2.78, 2.18, 33.9], [2.79, 0.65, 31.94], [2.79, 9.5, 31.9], [0.78, 2.22, 31.79], [0.84, 10.89, 32.1]], "largest_force_eV_per_A": 0.068}, "notes_on_the_results": {"known_limit": "The crystals have begun to react or mix, which the values include, where atoms have lost at least half of their shortest bonds to their own crystal and are bonded to the other: 1 Se of Sb₂Se₃ (from Sb to Co). Against measurements of liquid metals on crystals with a gap, this method's works of separation did worse than predicting no change. They are those of ideal, clean faces, and can be many times the measured ones, above all on diamond, SiC and nitrides.", "warnings": ["The interface has rearranged, moving an atom of Se in Sb₂Se₃ by 3.6 Å. The work includes that, and another search could end elsewhere."]}, "run_times": ["structure search with the learned potential PET-MAD and D3 (88 atoms): 233 s on 16 vCPUs (AMD EPYC).", "r²SCAN+rVV10 potentials and edges of a bulk crystal in our DFT code (20 atoms): 27 s on 16 vCPUs (AMD EPYC).", "HSE06 band edges of a bulk crystal in our DFT code (20 atoms): 43 s on 16 vCPUs (AMD EPYC).", "r²SCAN+rVV10 relaxation of a slab in our DFT code, 3 runs (40 to 88 atoms): 69 to 1,224 s each on 16 vCPUs (AMD EPYC, Intel Xeon).", "r²SCAN+rVV10 single point of a slab in our DFT code (88 atoms): 437 s on 60 vCPUs (AMD EPYC).", "r²SCAN+rVV10 single point of a slab in our DFT code, 2 runs (40 to 48 atoms): 56 to 65 s each on 16 vCPUs (AMD EPYC).", "r²SCAN+rVV10 single point of a slab in our DFT code, with no result as it stopped with an error, 2 runs: 521 to 774 s each on 16 vCPUs (AMD EPYC)."]}